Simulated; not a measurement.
{"series": "Single impacts of Ar on bare W(110), after adding 14.2 F per nm², along the normal, aimed at a point 0.1 Å from the highest atom, which is F", "what_changes": "the impact's energy", "about": "These values are gathered from the members' own records, and the series may have further members that aren't given here. A pair of members is compared in the methods that have both. The methods disagree on it if two put it in opposite orders, each by more than any stated margin, and it's otherwise too close to tell if one is within that margin. Signs are counted likewise. A percentage is null where the mean size is within the margin. Agreement between methods doesn't show that they're right.", "quantities": [{"quantity": "the share of its energy that the projectile takes away, in %", "methods_and_checks": ["Each value is from one trajectory of a neutral atom into a slab at rest, by Born–Oppenheimer dynamics in VASP in the functional that is named. It hasn't been checked against measurements. The periodic cells are small, which can change what leaves and the damage. Such cells were tested against much larger ones with Ar, on a learned potential. Where either cell lost an atom off its top, both lost as many in about 70%. The counts of broken bonds differed by 28% of their mean. Bonds are judged by distance."], "members": [{"member": "15 eV", "note": "In r²SCAN: The Ar is reflected, and keeps 3.18 eV (21.2% of its energy). Nothing else leaves within 158 fs. No bond is left broken or new.", "r²SCAN": 21.2}, {"member": "25 eV", "note": "In r²SCAN: The Ar is reflected, and keeps 1.38 eV (5.5% of its energy). Nothing else leaves within 371 fs. No bond is left broken or new.", "r²SCAN": 5.5}]}, {"quantity": "the projectile's greatest depth beneath the host's highest atom, in Å", "methods_and_checks": ["Each value is from one trajectory of a neutral atom into a slab at rest, by Born–Oppenheimer dynamics in VASP in the functional that is named. It hasn't been checked against measurements."], "members": [{"member": "15 eV", "r²SCAN": -2.6}, {"member": "25 eV", "r²SCAN": -2.31}]}, {"quantity": "the greatest kinetic energy of any of the slab's atoms, in eV", "methods_and_checks": ["Each value is from one trajectory of a neutral atom into a slab at rest, by Born–Oppenheimer dynamics in VASP in the functional that is named. It hasn't been checked against measurements."], "members": [{"member": "15 eV", "r²SCAN": 4.63}, {"member": "25 eV", "r²SCAN": 9.29}]}, {"quantity": "the potential energy at the step with the greatest force on the projectile, in eV", "methods_and_checks": ["Single points in VASP on structures from one r²SCAN trajectory for each member, counted from the slab at rest and the projectile far away. All the methods share those structures, and what an impact leaves is partly chance, so their agreement doesn't make a jump between members a trend. No such energy has been checked against a measurement."], "members": [{"member": "15 eV", "r²SCAN": 6.45, "r²SCAN+rVV10": 6.29, "PBEsol": 6.07, "RPBE": 6.88}, {"member": "25 eV", "r²SCAN": 10.82, "r²SCAN+rVV10": 10.63, "PBEsol": 10.24, "RPBE": 11.33}], "agreement": {"margin": 0.2, "all methods": {"on_each_member's_sign": {"agree": 2, "disagree": 0}, "on_each_pair's_order": {"agree": 1, "disagree": 0}}, "r²SCAN+rVV10 against r²SCAN": {"on_each_member's_sign": {"agree": 2, "disagree": 0}, "on_each_pair's_order": {"agree": 1, "disagree": 0}, "mean_difference": -0.175, "mean_absolute_difference_as_percent_of_the_mean_size": 2.0, "mean_absolute_difference_in_changes_between_members_as_percent_of_their_mean_size": 0.7}, "PBEsol against r²SCAN": {"on_each_member's_sign": {"agree": 2, "disagree": 0}, "on_each_pair's_order": {"agree": 1, "disagree": 0}, "mean_difference": -0.48, "mean_absolute_difference_as_percent_of_the_mean_size": 5.6, "mean_absolute_difference_in_changes_between_members_as_percent_of_their_mean_size": 4.6}, "RPBE against r²SCAN": {"on_each_member's_sign": {"agree": 2, "disagree": 0}, "on_each_pair's_order": {"agree": 1, "disagree": 0}, "mean_difference": 0.47, "mean_absolute_difference_as_percent_of_the_mean_size": 5.4, "mean_absolute_difference_in_changes_between_members_as_percent_of_their_mean_size": 1.8}}}]}